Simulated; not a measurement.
{"capacitor": "A film of polar (Pca2₁) Hf₀.₅Zr₀.₅O₂ (001), 8 cation planes thick, at the polar bulk's lattice, between Cr(110) electrodes, polarised upwards, with one O moved from the film's outermost layer into the electrode at the bottom face", "model": "It's a periodic stack at 0 K, which starts as one domain with abrupt, coherent interfaces, though the search may move their outermost anions. One slab of the electrode joins the film's top to the next image's bottom, which shorts the capacitor. The cell's area is 79.2 Å², each plane has 6 of the film's cations, and the electrodes are strained onto it. The alloy is one ordered arrangement, with the same composition in every layer, so its gap can differ from a random alloy's. Unless a change is named, the film starts stoichiometric, with each face ending in half of a plane of O, one for each outermost cation. Polarisation is counted from the cubic fluorite's, with every O kept between its two planes of cations.", "method": "Plane-wave PAW DFT in VASP 6.6.1 at 520 eV, with 3 irreducible k-points, Gaussian smearing of 0.15 eV and no spin. For each face the learned potential PET-MAD proposed structures, from a basin-hopping search of the registry and the outermost atoms' places, at one orientation of the electrode. Where it found several low ones, they were ranked by three DFT steps each, in a film of 6 cation planes whose middle was held as in the bulk. The whole stack's atoms and its third cell vector were then relaxed in r²SCAN+rVV10, with PET-MAD proposing the steps. Every other method is a single point on that structure. In that relaxed stack PET-MAD tried 18 anions to take and 24 places for the atom. After three DFT steps its best starts had 0.10 eV and 0.00 eV over the one that was relaxed in r²SCAN+rVV10, as a neutral cell. The defect repeats every 79 Å² (1.3×10¹⁴ cm⁻²), with its nearest image 7.3 Å away. A defect can trade electrons with the electrodes, and a charged one is then a sheet of charge, which can cost more than a dilute one would. No atom enters or leaves the cell. Where atoms took each other's sites, the defect is given where it ended. The emptied site is carried with the cation planes beside it. The bands' shifts are those of the electrostatic potential at the cations. A barrier is the distance from the Fermi level to the film's band edge, extrapolated to its outermost cations along the straight line of the electrostatic potential at its middle's atoms, whose slope is the field. In a polar (001) fluorite that line is fitted with a tail from each face, which falls to 31% a plane, so its field is the one that the middle would have without the faces' distortions. r²SCAN+rVV10's edges are those of a crystal that repeats the film's middle, on a Γ-centred mesh and without spin–orbit coupling. A layer's offset is null where it lacks a fifth or more of the bulk's anions. The outermost layer has the O on both sides of the outermost cations.", "known_errors": "Against measurements of which electrode takes more oxygen from Hf₀.₅Zr₀.₅O₂, three of four pairs are in the right order, which just misses our mark. TiN rightly comes before RuO₂, Mo and Pt, but W wrongly comes after Pt, by 0.3 eV (9%). Faces of nearly the same energy can have very different barriers, and the search can miss a lower one. Between HfO₂, Hf₀.₅Zr₀.₅O₂ and ZrO₂ on one electrode, beyond the usual shift between those films, 30% of the barriers differed by over 0.25 eV (14% of their mean), and the worst by 2.5 eV, which can reverse the change on switching. So such a difference may come from the face that was found, and not from the film or electrode.", "numerical_checks": "The relaxation took 7 DFT points, and left a largest force of 0.040 eV/Å. A single point with spin gave no converged result.", "doubts": ["The electrode is strained by up to 5.4%."], "the_film's_bulk": {"lattice": "stress-free", "atoms_in_its_cell": 12, "that_cell's_r²SCAN+rVV10_edges_A": [5.245, 5.035, 5.057], "angles_deg": [90.0, 90.0, 90.0], "gaps_eV": {"r²SCAN+rVV10": 4.59, "PBEsol": 4.03, "LDA": 3.97, "RPBE": 4.14, "TASK": 5.33, "HSE06": 5.75}, "the_polar_phase's_r²SCAN+rVV10_polarisation_across_the_film_uC_per_cm2": 54.7, "its_PBEsol_optical_permittivity": 5.22}, "the_electrodes": {"crystal": "bcc Cr", "face": "Cr(110)", "r²SCAN+rVV10_bulk_a_b_c_A": [2.82, 2.82, 2.82], "principal_strains_to_fit_the_film_percent": [-0.7, -5.4], "atomic_planes": 5, "atoms_in_its_first_plane": {"Cr": 15}}, "energy_to_make_it_eV": {"r²SCAN+rVV10": 3.04, "PBEsol": 2.76, "LDA": 2.63, "RPBE": 2.99, "the_methods_agree_in_sign": "yes", "PBEsol_on_a_finer_k-mesh": 2.79}, "without_the_defect": {"outcome": "It stays polar, with 104% of the bulk's polarisation across its middle.", "r²SCAN+rVV10_barriers_at_the_bottom_and_top_eV": {"for_electrons": [1.65, 1.95], "for_holes": [2.97, 2.67]}, "r²SCAN+rVV10_upward_field_MV_per_cm": 1.7}, "r²SCAN+rVV10_surroundings": {"the_emptied_site": {"height_above_the_bottom_cation_plane_A": -1.38, "its_nearest_atoms_before_A": "Cr 1.95; Cr 2.02; Cr 2.06; Hf 2.18; Zr 2.39; O 2.60; Cr 2.62; O 2.66", "and_after_A": "Cr 1.63; Cr 1.94; Hf 1.98; Cr 2.31; Zr 2.42; O 2.59; Cr 2.60; O 2.63"}, "the_moved_or_added_atom": {"height_above_the_bottom_cation_plane_A": -3.43, "its_nearest_atoms_A": "Cr 1.88; Cr 1.93; Cr 1.98; Cr 2.06; Cr 2.06; Cr 2.07; O 2.62; Cr 2.86", "Bader_charge_e": -1.26, "depth_past_the_electrode's_first_plane_of_metal_A": 0.81}, "electrons_that_the_electrode's_own_atoms_gain_at_the_bottom_and_top_by_Bader": [-0.49, -0.02], "cation_planes_from_the_bottom": {"height_A": [0.0, 2.52, 5.05, 7.57, 10.1, 12.61, 15.12, 17.58], "cations'_offset_above_their_layer's_anions_A": [null, 0.31, 0.31, 0.31, 0.31, 0.32, 0.33, null], "that_offset_in_the_bulk_A": [0.29, 0.29, 0.29, 0.29, 0.29, 0.29, 0.29, 0.29], "states_at_the_Fermi_level_per_eV_and_cation": [0.1, 0.0069, 0.00034, 2.7e-05, 4.9e-05, 0.00064, 0.0074, 0.17], "cations'_mean_Bader_charge_e": [2.38, 2.66, 2.67, 2.67, 2.67, 2.67, 2.67, 2.27], "that_offset_without_the_defect_A": [null, 0.28, 0.3, 0.3, 0.31, 0.31, 0.32, null], "the_defect's_shift_of_the_bands_against_the_Fermi_level_eV": [0.1, -0.12, -0.13, -0.1, -0.08, -0.05, -0.03, 0.0]}}, "r²SCAN+rVV10_structure": {"formula": "O96Zr24Hf24Cr75", "cell_A": [[5.247, 5.035, 0.0], [-5.242, 10.07, 0.0], [0.824, -2.274, 30.915]], "only_these_atoms_are_printed": "those within 4.5 Å of the defect", "the_emptied_site_x_y_z_A": [-1.62, 9.09, -1.38], "atoms_x_y_z_A": "Cr -0.33 10.15 -6.81; Cr -3.11 6.48 -6.81; Cr 0.03 12.53 -6.81; Cr -4.86 9.84 -6.80; Cr -2.42 11.19 -6.79; Cr -2.77 8.83 -6.78; Cr 3.16 3.48 -6.77; Cr 0.93 10.78 -4.85; Cr 4.37 4.22 -4.82; Cr -1.15 11.83 -4.77; Cr -1.90 7.15 -4.75; Cr -0.51 1.47 -4.75; Cr -1.56 9.47 -4.75; Cr -4.00 8.12 -4.75; Cr 0.55 8.47 -4.73; Cr -3.63 10.50 -4.73; Cr 2.30 5.14 -4.69; Cr 1.94 2.78 -4.69; O -0.23 13.11 -3.43; Cr -0.35 10.29 -2.90; Cr -3.17 6.51 -2.84; Cr -4.81 9.93 -2.84; Cr 3.29 3.34 -2.75; Cr 0.99 4.52 -2.69; Cr -2.42 11.21 -2.66; Cr 1.38 6.75 -2.65; Cr 0.75 2.04 -2.65; Cr -1.15 5.46 -2.64; Cr 1.72 9.25 -2.59; Cr -2.67 8.85 -2.59; Cr -0.73 7.82 -2.54; Cr 3.43 5.76 -2.54; Cr 0.29 12.06 -1.74; O -4.24 8.91 -1.29; O 0.77 8.10 -1.28; O 3.31 4.28 -1.12; Hf -0.29 9.81 -0.10; Zr 2.38 2.55 -0.05; Zr -2.80 7.51 0.00; Hf 5.01 4.90 0.07; O 0.57 11.63 0.21; O -1.93 10.87 0.64; O -1.90 5.90 0.76; O 0.75 1.46 0.81; O 0.75 6.51 0.81; O -1.28 8.48 1.15; O 1.31 9.04 1.16; O -3.94 8.87 1.24; Zr -2.54 9.96 2.46"}, "run_times": ["r²SCAN+rVV10 relaxation of the film's bulk crystal in VASP (12 atoms): 974 s on 32 vCPUs (AMD EPYC).", "r²SCAN+rVV10, PBEsol, LDA, RPBE, TASK band edges of the film's bulk crystal in VASP (12 atoms): 110 s on 32 vCPUs (AMD EPYC).", "HSE06 band edges of the film's bulk crystal in VASP (12 atoms): 2,856 s on 32 vCPUs (AMD EPYC).", "r²SCAN+rVV10 Berry phases and PBEsol optical permittivity of the film's bulk crystal in VASP (12 atoms): 1,084 s on 32 vCPUs (AMD EPYC).", "r²SCAN+rVV10 relaxation of an electrode's bulk crystal in VASP (2 atoms): 142 s on 16 vCPUs (AMD EPYC).", "search for an interface's structure with the learned potential PET-MAD, 2 runs (147 atoms): 1,001 to 1,019 s each on 32 vCPUs (AMD EPYC).", "first relaxation of a capacitor with the learned potential PET-MAD, 8 runs (183 to 219 atoms): 32 to 73 s each on 8 vCPUs (AMD EPYC, Intel Xeon).", "r²SCAN+rVV10 relaxation of a capacitor in VASP, with steps from PET-MAD, 11 runs (183 to 219 atoms): 5,856 to 14,456 s each on 32 vCPUs (AMD EPYC, Intel Xeon).", "search for a defect's site with the learned potential PET-MAD (219 atoms): 366 s on 32 vCPUs (Intel Xeon).", "r²SCAN+rVV10 single point of a capacitor in VASP, with Bader charges by critic2, 2 runs (219 atoms): 4,286 to 4,288 s each on 32 vCPUs (AMD EPYC, Intel Xeon).", "PBEsol, LDA, RPBE single points of a capacitor in VASP, 2 runs (219 atoms): 4,245 to 4,844 s each on 32 vCPUs (AMD EPYC).", "PBEsol single point of a capacitor in VASP, 2 runs (219 atoms): 3,313 to 4,965 s each on 32 vCPUs (AMD EPYC, Intel Xeon).", "r²SCAN+rVV10 single point of a capacitor with spin in VASP, with no result as it passed its time limit, 2 runs: 28,804 s each on 32 vCPUs (AMD EPYC).", "single points of a capacitor in VASP, with no result: 7,745 s on 32 vCPUs (AMD EPYC).", "r²SCAN+rVV10 band edges and Berry phase of a crystal that repeats the film's middle in VASP (12 atoms): 78 s on 32 vCPUs (AMD EPYC)."]}